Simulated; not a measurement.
{"formula": "Sr4Rh2ZrO9", "space_group": "P321", "property": "Bader charges", "method": {"name": "r²SCAN, with Bader's analysis of the density", "program": "our DFT code", "known_error": "In our tests on over 100 crystals, our DFT code's and VASP's mean charges of an element differed by 0.01 e in the median, and by about 0.3 e at most, in perchlorates, where our DFT code's match a calculation with all the electrons."}, "notes": ["Sites are numbered by element in the order of the structure's list, and are given only where an element's atoms differ by 0.05 e or more.", "A Bader charge is not an oxidation state: in a salt it's usually smaller, and in an alloy it also counts how the atoms share the space.", "Our own script averages the atoms' charges, and gives any maximum of the density on a bond between two like atoms of a non-metal or metalloid to those atoms.", "The remaining notes are on the crystal's structure and ground state.", "In our tests on compounds of Rh, Ir, Pd, Pt or Au with oxygen or a halogen, the gap in r²SCAN was typically 30 to 50% narrower than HSE06's, which may itself be too wide."], "structure": {"cell": {"a": 9.701, "c": 8.145}, "sites": [["Sr", "3e", 0.3693, 0, 0], ["Sr", "3f", 0.3209, 0, 0.5], ["Sr", "6g", 0.0367, 0.7003, 0.7469], ["Rh", "2c", 0, 0, 0.3333], ["Rh", "2d", "1/3", "2/3", 0.5703], ["Rh", "2d", "1/3", "2/3", 0.9037], ["Zr", "1a", 0, 0, 0], ["Zr", "2d", "1/3", "2/3", 0.24], ["O", "3f", 0.8431, 0, 0.5], ["O", "6g", 0.0032, 0.1656, 0.1736], ["O", "6g", 0.1611, 0.5155, 0.7369], ["O", "6g", 0.1782, 0.684, 0.0632], ["O", "6g", 0.1867, 0.6935, 0.4114]], "relaxed_in": "r²SCAN", "starting_structure": "a guess, made by putting other elements into another crystal's structure, and relaxing or resizing it with learned potentials"}, "values": {"mean_charges_e": {"Sr": 1.61, "Rh": 1.21, "Zr": 2.48, "O": -1.26}, "charges_of_unlike_sites_e": {"O1": -1.17, "O2": -1.3, "O3": -1.21, "O4": -1.3, "O5": -1.28}, "mean_basin_volumes_Å3": {"Sr": 16.3, "Rh": 11.5, "Zr": 11.1, "O": 13.5}}, "ground_state": {"method": "r²SCAN", "program": "our DFT code", "energy_above_hull_meV_per_atom": 0, "magnetic_order": "none"}, "run_times": {"this_property": ["Our DFT code, r²SCAN single point with Bader charges (48 atoms, 80 k-points): 47 s on 16 vCPUs (AMD EPYC)."]}}